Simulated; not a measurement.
{"reaction": "Ir(EtCp)(cod) + HCOOH → Ir(HCOO)(cod) + EtCpH", "what": "Protolysis in the gas: the HCOO of HCOOH takes the place of EtCp on Ir, and that leaves with its H.", "abbreviations": {"EtCpH": "1-ethylcyclopentadiene, C7H10", "EtCp": "ethylcyclopentadienyl, C7H9", "cod": "1,5-cyclooctadiene, C8H12", "HCOO": "formate"}, "about": "One reaction of two uncharged molecules in the gas. The first is a precursor for atomic layer or chemical vapour deposition, a fragment of one or the product of its earlier exchanges, and the other a co-reactant, etchant, by-product or radical that it may meet. Such reactions run where doses overlap, and are only analogues of those on a surface. The reaction was listed by rule, so the same pair may react faster in another way, and its molecules may never have been made. Each is taken as a monomer, though some, such as BH3 and many of Al's, dimerise. Formulas show which atoms are joined, and no multiple bonds.", "method": {"program": "PySCF 2.15.1, in Gaussian basis sets with density fitting. Elements beyond Kr have scalar-relativistic core potentials, and lighter ones no relativity.", "search": "The learned potential OrbMol-v2 searched each molecule's shapes, conformers and spins. It sought the path from random guesses with the bonds half made, and by drawing the free molecules together, and followed each saddle down on both sides. Isomers of one complex are taken to interconvert freely.", "structures": "The lowest few forms of each molecule and the lowest path's saddles were relaxed in ωB97X-D3(BJ), in def2-TZVP with def2-SVP on C and H. So were that path's intermediates, and the reactants' complex and the deepest one where the potential binds them by over 34 kJ/mol, in one whole spin. That functional also gave the harmonic vibrations (by finite differences), the dipoles, the Mayer bond orders and the Hirshfeld charges, whose free atoms are spherical, spin-restricted Hartree–Fock ones.", "energies": "Single points on those structures in def2-TZVPD, with no counterpoise correction. ωB97M-V is the main method, and each molecule has the spin that is lowest in it. Open shells are unrestricted, and so is a singlet saddle, pair's complex or molecule with a partly filled d shell, where ωB97X-D3(BJ) finds that lower. Those states were tested for stability only in that functional, from which the others start. The d⁰ molecules of Cr, Ru and Os were tested too, unless a doubt says otherwise, but are taken as open shells only where all four functionals prefer that by 8 kJ/mol or more, since exact exchange favours it. Other singlet molecules are restricted and untested. r²SCAN has no exact exchange, and usually puts barriers too low. Spin–orbit coupling is left out, but for the levels of free O, OH and halogen atoms, which are from separate first-order PBE0 runs in our DFT code.", "thermal_terms": "Ideal gases at 1 bar, of rigid rotors with unscaled harmonic vibrations, each in one conformer. The entropy of modes under about 100 cm⁻¹ is damped by Grimme's formula. All the methods share these terms.", "rates": "Transition-state theory from the free reactants over each saddle, with Eckart's tunnelling. That is in series with their meeting, as hard spheres 5 Å across, and with the products' parting, by detailed balance with such a meeting (or for a single product, with its falling apart at kT/h). They're forward rates, in the limit of high pressure, with any complex in a steady state. An error of 10 kJ/mol changes one eightfold at 300 °C. The shared entropies' error can be tenfold too, and isn't in the spread."}, "known_errors": ["Against measurements on small molecules, ωB97M-V missed three of our five marks. Its reaction enthalpies are off by 7 kJ/mol on average (8%) in 27 cases with no transition metal, which passed, and by 20 (24%) in 14 with one, which missed. Its 16 rates of abstraction are off threefold on average, which passed. Its 12 other rates are off twentyfold, and their changes between like cases by 106%, which missed. The worst are its only two of transition metals: Ti(NMe2)4 with NH3 is ten million times too slow, for no known reason, and Fe(CO)4 with H2, which changes spin, 20,000 times too fast. Its 20 activation energies are off by 7 kJ/mol (42%), which missed. In that order CCSD(T), which lacks that Ti case, is off by 6%, 16%, elevenfold, eightfold and 21%. Four more cases have no calculated rate. Nearly all the rates are of silanes and germanes, and none is of Mo, W, Ru, Rh or Ir, nor of an exchange between centres, a silylation, an addition to an oxo or a transfer of O.", "In 47 random cases with a rate, most of them small, a separate search from other random starts gave one over ten times higher in 1 (2%), by 300,000 times, and over ten times lower in 2.", "DFT refines only the potential's lowest saddle for a stage, unless that fails. "], "molecules": {"Ir(EtCp)(cod)": {"spin": "singlet", "reacting_bonds": ["Ir–C 2.21 Å, order 0.43; summed over that group's 5 donor atoms, 1.95"], "charges_e": ["Ir +0.19"], "dipole_D": 1.19, "symmetry_number": 1}, "HCOOH": {"spin": "singlet", "reacting_bonds": ["H–O 0.97 Å, order 0.95"], "dipole_D": 1.52, "symmetry_number": 1}, "Ir(HCOO)(cod)": {"spin": "singlet", "reacting_bonds": ["Ir–O 2.15 Å, order 0.39; summed over that group's 2 donor atoms, 0.79"], "charges_e": ["Ir +0.23"], "dipole_D": 1.42, "symmetry_number": 2}, "EtCpH": {"spin": "singlet", "reacting_bonds": ["H–C 1.11 Å, order 0.92"], "dipole_D": 0.76, "symmetry_number": 1}}, "reaction_enthalpy_at_298_K_kJ_mol": {"ωB97M-V": 96.5, "PBE0-D3(BJ)": 97.6, "r²SCAN-D4": 74.9, "range": "22.7 kJ/mol, 25% of their mean size", "signs": "agree"}, "of_which_zero_point_kJ_mol": -2.9, "reaction_entropy_at_298_K_J_mol_K": 20.4, "ωB97M-V_reaction_free_energy_at_1_bar_kJ_mol": {"100 °C": 88.7, "200 °C": 86.3, "300 °C": 83.9, "400 °C": 81.5}, "paths": [{"whole_spin": "singlet", "tries": 208, "path": "The lowest found. A lower one may exist.", "stages": [{"saddle_between": "the reactants' complex and the products' complex, by descents on the potential, whose saddle is like this one", "imaginary_mode_cm-1": "1572i", "enthalpy_over_the_free_reactants_at_298_K_kJ_mol": {"ωB97M-V": 110.6, "PW6B95-D3(BJ)": 104.4, "PBE0-D3(BJ)": 91.8, "r²SCAN-D4": 59.0, "range": "51.6 kJ/mol, 56% of their mean size", "signs": "agree"}, "of_which_zero_point_kJ_mol": -10.5, "entropy_at_298_K_J_mol_K": -180.5, "parting": ["Ir–C 2.25 Å, order 0.45; summed over that group's 5 donor atoms, 0.88", "H–O 1.23 Å, order 0.44"], "forming": ["Ir–O 2.14 Å, order 0.33; summed over that group's 2 donor atoms, 0.36", "H–C 1.44 Å, order 0.45"], "charge_on_the_first_reactants_atoms_e": 0.04, "structure_Å": "Ir 0.00 0.00 0.00; C -0.76 -1.32 -5.51; H -0.80 -0.23 -5.36; H 0.26 -1.58 -5.84; H -1.46 -1.57 -6.32; C -1.12 -2.07 -4.22; H -2.14 -1.78 -3.91; H -1.16 -3.16 -4.41; C -0.17 -1.83 -3.07; C 0.64 -0.66 -2.88; H 1.07 -0.07 -3.69; C 1.34 -0.84 -1.60; H 2.32 -0.40 -1.40; C 0.90 -2.08 -1.06; H 1.29 -2.56 -0.16; C -0.04 -2.65 -1.95; H -0.61 -3.57 -1.77; C -1.05 -0.01 1.81; H -1.94 -0.62 1.66; C -1.08 1.31 1.27; H -2.02 1.60 0.77; C -0.25 2.45 1.83; H -0.08 2.29 2.91; H -0.82 3.39 1.76; C 1.08 2.59 1.08; H 0.93 3.26 0.22; H 1.86 3.05 1.71; C 1.57 1.26 0.53; H 2.26 1.37 -0.31; C 1.66 0.05 1.28; H 2.42 -0.67 0.95; C 1.30 -0.04 2.76; H 1.96 -0.77 3.25; H 1.51 0.93 3.25; C -0.17 -0.45 2.96; H -0.56 -0.07 3.92; H -0.23 -1.55 3.02; O -1.90 -0.41 -0.88; C -2.31 0.22 -1.88; H -3.41 0.26 -2.04; O -1.59 0.79 -2.76; H -0.50 0.22 -2.72"}], "lowest_complexes_found": [{"what": "the reactants' complex", "enthalpy_over_the_free_reactants_at_298_K_kJ_mol": {"ωB97M-V": -38.5, "PW6B95-D3(BJ)": -36.2, "PBE0-D3(BJ)": -37.6, "r²SCAN-D4": -37.8, "range": "2.3 kJ/mol, 6% of their mean size", "signs": "agree"}, "entropy_at_298_K_J_mol_K": -163.7, "parting": ["Ir–C 2.19 Å, order 0.48; summed over that group's 5 donor atoms, 1.99", "H–O 0.99 Å, order 0.85"], "forming": ["Ir–O 3.51 Å, order 0.00", "H–C 2.87 Å, order 0.00"], "charge_on_the_first_reactants_atoms_e": 0.05}]}], "rates": {"°C": [100, 200, 300, 400], "log10_rate_constant_cm3_per_molecule_and_s": {"ωB97M-V": [-30.8, -27.6, -25.4, -23.9], "PBE0-D3(BJ)": [-28.7, -25.9, -24.0, -22.6], "r²SCAN-D4": [-24.2, -22.2, -21.0, -20.0], "range": [6.6, 5.4, 4.4, 3.9]}, "ωB97M-V_log10_chance_per_collision": [-21.4, -18.2, -16.1, -14.5], "ωB97M-V_limited_at_300_°C_by": "a saddle", "ωB97M-V_tunnelling_factor_at_the_highest_saddle": [3.5, 2.3, 1.8, 1.5]}, "doubts": ["Some of these results are doubtful; see the notes after them."], "notes_on_the_results": {"doubts": ["Ir(HCOO)(cod) didn't converge in PW6B95-D3(BJ)."]}, "run_times": ["search over shapes, conformers and spins, with the learned potential OrbMol-v2, 2 runs (25 to 37 atoms): 182 to 278 s each on 16 vCPUs (AMD EPYC).", "ωB97X-D3(BJ) relaxations and vibrations, and single points in four functionals, in PySCF, 2 runs (25 to 37 atoms): 3,531 to 11,325 s each on 16 vCPUs (AMD EPYC).", "search over shapes, conformers and spins, with the learned potential OrbMol-v2, 2 runs (5 to 17 atoms): 21 to 39 s each on 4 vCPUs (AMD EPYC).", "ωB97X-D3(BJ) relaxations and vibrations, and single points in four functionals, in PySCF, 2 runs (5 to 17 atoms): 63 to 633 s each on 4 vCPUs (AMD EPYC).", "search for a reaction's path, with the learned potential OrbMol-v2, 2 runs (42 atoms): 3,444 to 5,665 s each on 16 vCPUs (AMD EPYC).", "ωB97X-D3(BJ) saddle search and vibrations, and single points in four functionals, in PySCF (42 atoms): 5,579 s on 32 vCPUs (AMD EPYC).", "ωB97X-D3(BJ) relaxation of a complex, its vibrations, and single points in four functionals, in PySCF (42 atoms): 7,879 s on 32 vCPUs (AMD EPYC)."]}